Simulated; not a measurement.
{"formula": "Ag2HP3O9", "space_group": "P-1", "property": "effective masses", "method": {"name": "r²SCAN without spin–orbit coupling or phonons, as the bare bands' conductivity masses, averaged over each edge's carriers at 300 K", "program": "The DFT code and BoltzTraP2 26.3.1", "known_error": "We have no test on bands as narrow as its holes', whose masses depend strongly on the functional, and whose real carriers often hop as small polarons, while in our tests the electrons' masses of 12 semiconductors were 8% off HSE06's."}, "notes": ["A carrier's mass is the harmonic mean over directions.", "The distance to the next band is the least at one k-point, among the states within 0.1 eV of the edge.", "A density-of-states mass gives the effective density of states at 300 K, and can lie under the conductivity mass where a band isn't parabolic.", "Values are capped at 50 mₑ. A heavier mass is only rough, and the interpolation's noise can make it far too light.", "Coordinates of k are in the reciprocal axes of the conventional cell.", "The remaining notes are on the crystal's structure and ground state.", "r²SCAN puts Cu's and Ag's filled d levels too high, so such a compound's gap is typically 0.8 to 1.5 eV too narrow, and can close."], "caution": "The crystal's structure or ground state is in some doubt; see the notes after the results.", "structure": {"cell": {"a": 6.727, "b": 7.313, "c": 7.587, "alpha": 88.92, "beta": 101.54, "gamma": 88.13}, "sites": [["Ag", "2i", 0.0605, 0.1198, 0.3673], ["Ag", "2i", 0.3952, 0.8681, 0.6107], ["H", "2i", 0.2958, 0.4434, 0.2641], ["P", "2i", 0.0381, 0.6347, 0.2467], ["P", "2i", 0.2718, 0.8782, 0.058], ["P", "2i", 0.3971, 0.3578, 0.7361], ["O", "2i", 0.0949, 0.7288, 0.4197], ["O", "2i", 0.0874, 0.7478, 0.0824], ["O", "2i", 0.138, 0.4426, 0.2415], ["O", "2i", 0.1943, 0.3993, 0.8147], ["O", "2i", 0.228, 0.9375, 0.8656], ["O", "2i", 0.2991, 0.0155, 0.2027], ["O", "2i", 0.3574, 0.2276, 0.5859], ["O", "2i", 0.4638, 0.7369, 0.0874], ["O", "2i", 0.4834, 0.539, 0.7074]], "relaxed_in": "r²SCAN", "starting_structure": "a guess, made by putting other elements into another crystal's structure, and relaxing or resizing it with learned potentials"}, "values": {"electron_mass_mₑ": 0.65, "electron_masses_by_direction_mₑ": {"at 13° from the normal to the ab plane": 0.55, "at 3° from a": 0.62, "at 12° from the normal to the ac plane": 0.81}, "electron_density_of_states_mass_mₑ": 0.64, "effective_density_of_conduction_states_at_300_K_per_cm3": 1.3e+19, "conduction_bottom_at": "Γ", "distance_to_the_next_conduction_band_eV": 2.43, "hole_mass_mₑ": 21, "hole_masses_by_direction_mₑ": {"at 15° from [101]": 10, "at 19° from [1−1−1]": 28, "at 20° from [01−1]": "over 50"}, "hole_density_of_states_mass_mₑ": 13, "effective_density_of_valence_states_at_300_K_per_cm3": 1.2e+21, "valence_top_at": "zone-boundary point k = (0, 0.5, 0.5)", "distance_to_the_next_valence_band_eV": 0.01}, "ground_state": {"method": "r²SCAN", "program": "dft", "energy_above_hull_meV_per_atom": 7, "magnetic_order": "none"}, "notes_on_the_results": {"notes": ["Holes, whose edge lies at the zone-boundary point k = (0, 0.5, 0.5): 10.4 mₑ at 15° from [101], 27.6 at 19° from [1−1−1] and 100 at 20° from [01−1], with a harmonic mean of 21.1. Their density-of-states mass, with all bands and valleys, is 13.4 mₑ. At the edge's own wavevector, the next band lies 0.22 eV lower. Among the states within 0.1 eV of the edge, that vertical distance falls to about 0.01 eV.", "The remaining notes are on the crystal's structure and ground state.", "The crystal's relaxation moved far from the starting structure."]}, "run_times": {"this_property": ["r²SCAN single point with band energies, 5 runs (30 atoms, 24 k-points): from 36 s (bands at 74 k-points) to 2.2 min (bands at 320 k-points) on 16 vCPUs (Intel Xeon), summing to 5.4 min.", "BoltzTraP2, band interpolation and Boltzmann transport (30 atoms, 7 bands, 599 irreducible k-points): 7 s on 4 vCPUs (AMD EPYC).", "Together these used 86 vCPU-minutes."]}}